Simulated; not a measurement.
{"capacitor": "A film of polar (Pca2₁) Hf₀.₅Zr₀.₅O₂ (001), 8 cation planes thick, at the polar bulk's lattice, between Mo(110) electrodes, polarised upwards, with one O vacancy in the outermost layer at the bottom face", "model": "It's a periodic stack at 0 K, which starts as one domain with abrupt, coherent interfaces, though the search may move their outermost anions. One slab of the electrode joins the film's top to the next image's bottom, which shorts the capacitor. The cell's area is 79.2 Å², each plane has 6 of the film's cations, and the electrodes are strained onto it. The alloy is one ordered arrangement, with the same composition in every layer, so its gap can differ from a random alloy's. Unless a change is named, the film starts stoichiometric, with each face ending in half of a plane of O, one for each outermost cation. Polarisation is counted from the cubic fluorite's, with every O kept between its two planes of cations.", "method": "Plane-wave PAW DFT in VASP 6.6.1 at 520 eV, with 2 irreducible k-points, Gaussian smearing of 0.15 eV and no spin. For each face the learned potential PET-MAD proposed structures, from a basin-hopping search of the registry and the outermost atoms' places, at one orientation of the electrode. Where it found several low ones, they were ranked by three DFT steps each, in a film of 6 cation planes whose middle was held as in the bulk. The whole stack's atoms and its third cell vector were then relaxed in r²SCAN+rVV10, with PET-MAD proposing the steps. Every other method is a single point on that structure. In that relaxed stack PET-MAD tried 18 anions to take. After three DFT steps its best starts had 0.00 eV, 0.25 eV, 1.74 eV (from the unrelaxed site), 0.00 eV, 0.06 eV and 0.00 eV (from the unrelaxed site) over the one that was relaxed in r²SCAN+rVV10, as a neutral cell. The defect repeats every 79 Å² (1.3×10¹⁴ cm⁻²), with its nearest image 5.2 Å away. A defect can trade electrons with the electrodes, and a charged one is then a sheet of charge, which can cost more than a dilute one would. The O goes to O₂ at 0 K, with no zero-point energy or correction of the molecule's binding. Where atoms took each other's sites, the defect is given where it ended. The emptied site is carried with the cation planes beside it. The bands' shifts are those of the electrostatic potential at the cations. A barrier is the distance from the Fermi level to the film's band edge, extrapolated to its outermost cations along the straight line of the electrostatic potential at its middle's atoms, whose slope is the field. In a polar (001) fluorite that line is fitted with a tail from each face, which falls to 31% a plane, so its field is the one that the middle would have without the faces' distortions. r²SCAN+rVV10's edges are those of a crystal that repeats the film's middle, on a Γ-centred mesh and without spin–orbit coupling. A layer's offset is null where it lacks a fifth or more of the bulk's anions. The outermost layer has the O on both sides of the outermost cations.", "known_errors": "These energies have no measured values to be checked against. Faces of nearly the same energy can have very different barriers, and the search can miss a lower one. Between HfO₂, Hf₀.₅Zr₀.₅O₂ and ZrO₂ on one electrode, beyond the usual shift between those films, 30% of the barriers differed by over 0.25 eV (14% of their mean), and the worst by 2.5 eV, which can reverse the change on switching. So such a difference may come from the face that was found, and not from the film or electrode.", "numerical_checks": "The relaxation took 4 DFT points, and left a largest force of 0.027 eV/Å. A single point with spin ended with no moment over 0.05 µB.", "the_film's_bulk": {"lattice": "stress-free", "atoms_in_its_cell": 12, "that_cell's_r²SCAN+rVV10_edges_A": [5.245, 5.035, 5.057], "angles_deg": [90.0, 90.0, 90.0], "gaps_eV": {"r²SCAN+rVV10": 4.59, "PBEsol": 4.03, "LDA": 3.97, "RPBE": 4.14, "TASK": 5.33, "HSE06": 5.75}, "the_polar_phase's_r²SCAN+rVV10_polarisation_across_the_film_uC_per_cm2": 54.7, "its_PBEsol_optical_permittivity": 5.22}, "the_electrodes": {"crystal": "bcc Mo", "face": "Mo(110)", "r²SCAN+rVV10_bulk_a_b_c_A": [3.14, 3.14, 3.14], "principal_strains_to_fit_the_film_percent": [2.6, 0.7], "atomic_planes": 5, "atoms_in_its_first_plane": {"Mo": 11}}, "energy_to_make_it_eV": {"r²SCAN+rVV10": 4.54, "PBEsol": 4.2, "LDA": 4.65, "RPBE": 3.72, "the_methods_agree_in_sign": "yes", "PBEsol_on_a_finer_k-mesh": 4.19}, "without_the_defect": {"outcome": "It stays polar, with 98% of the bulk's polarisation across its middle.", "r²SCAN+rVV10_barriers_at_the_bottom_and_top_eV": {"for_electrons": [1.57, 1.49], "for_holes": [3.03, 3.11]}, "r²SCAN+rVV10_upward_field_MV_per_cm": -0.4}, "r²SCAN+rVV10_surroundings": {"the_emptied_site": {"height_above_the_bottom_cation_plane_A": -1.13, "its_nearest_atoms_before_A": "Mo 2.07; Hf 2.16; Zr 2.22; Mo 2.25; O 2.56; O 2.64; O 2.66; O 2.89", "and_after_A": "Mo 1.93; Hf 2.18; Zr 2.28; Mo 2.29; O 2.46; O 2.54; O 2.61; Mo 2.89"}, "electrons_that_the_electrode's_own_atoms_gain_at_the_bottom_and_top_by_Bader": [0.82, 0.01], "cation_planes_from_the_bottom": {"height_A": [0.0, 2.5, 5.03, 7.56, 10.09, 12.61, 15.13, 17.62], "cations'_offset_above_their_layer's_anions_A": [null, 0.28, 0.29, 0.29, 0.29, 0.29, 0.29, null], "that_offset_in_the_bulk_A": [0.29, 0.29, 0.29, 0.29, 0.29, 0.29, 0.29, 0.29], "states_at_the_Fermi_level_per_eV_and_cation": [0.11, 0.0069, 0.00039, 3.3e-05, 5.2e-05, 0.00067, 0.0084, 0.16], "cations'_mean_Bader_charge_e": [2.39, 2.67, 2.67, 2.67, 2.67, 2.67, 2.66, 2.26], "that_offset_without_the_defect_A": [null, 0.27, 0.28, 0.28, 0.29, 0.29, 0.28, null], "the_defect's_shift_of_the_bands_against_the_Fermi_level_eV": [0.04, -0.05, -0.05, -0.04, -0.02, -0.01, 0.0, 0.01]}}, "r²SCAN+rVV10_structure": {"formula": "O95Hf24Zr24Mo55", "cell_A": [[5.245, 0.0, 0.0], [0.005, 15.105, 0.0], [1.51, 2.631, 31.613]], "only_these_atoms_are_printed": "those within 4.5 Å of the defect", "the_emptied_site_x_y_z_A": [0.65, 8.36, -1.13], "atoms_x_y_z_A": "Mo 2.97 8.47 -4.90; Mo 0.58 7.10 -4.89; Mo 0.09 9.82 -4.87; Mo 1.98 6.42 -2.83; Mo 4.87 5.07 -2.82; Mo 3.93 10.57 -2.80; Mo 0.96 11.89 -2.71; Mo 4.35 7.74 -2.70; Mo 1.55 9.11 -2.66; O 1.31 4.98 -1.47; O 3.43 9.18 -1.31; Zr 2.51 7.64 -0.02; Hf 5.09 10.05 -0.02; Hf 5.14 5.00 0.09; O 3.43 11.06 0.69; O 3.43 5.97 0.71; O 0.82 6.66 0.76; O 0.79 11.64 0.79; O 1.42 9.07 1.09; O 4.08 8.61 1.17; Hf 0.20 7.68 2.49"}, "run_times": ["r²SCAN+rVV10 relaxation of the film's bulk crystal in VASP (12 atoms): 974 s on 32 vCPUs (AMD EPYC).", "r²SCAN+rVV10, PBEsol, LDA, RPBE, TASK band edges of the film's bulk crystal in VASP (12 atoms): 110 s on 32 vCPUs (AMD EPYC).", "HSE06 band edges of the film's bulk crystal in VASP (12 atoms): 2,856 s on 32 vCPUs (AMD EPYC).", "r²SCAN+rVV10 Berry phases and PBEsol optical permittivity of the film's bulk crystal in VASP (12 atoms): 1,084 s on 32 vCPUs (AMD EPYC).", "r²SCAN+rVV10 relaxation of an electrode's bulk crystal in VASP (2 atoms): 164 s on 16 vCPUs (AMD EPYC).", "r²SCAN+rVV10 relaxation and single points of a molecule in VASP (2 atoms): 313 s on 16 vCPUs (AMD EPYC).", "search for an interface's structure with the learned potential PET-MAD, 2 runs (127 atoms): 973 to 1,125 s each on 32 vCPUs (AMD EPYC).", "first relaxation of a capacitor with the learned potential PET-MAD, 8 runs (163 to 199 atoms): 22 to 30 s each on 8 vCPUs (AMD EPYC).", "r²SCAN+rVV10 relaxation of a capacitor in VASP, with steps from PET-MAD, 15 runs (163 to 199 atoms): 1,521 to 5,478 s each on 32 vCPUs (AMD EPYC, Intel Xeon).", "search for a defect's site with the learned potential PET-MAD, 3 runs (199 atoms): 97 to 124 s each on 32 vCPUs (AMD EPYC, Intel Xeon).", "r²SCAN+rVV10 single point of a capacitor in VASP, with Bader charges by critic2, 2 runs (198 to 199 atoms): 1,731 to 2,092 s each on 32 vCPUs (AMD EPYC, Intel Xeon).", "PBEsol, LDA, RPBE single points of a capacitor in VASP, 2 runs (198 to 199 atoms): 1,548 to 2,089 s each on 32 vCPUs (AMD EPYC, Intel Xeon).", "PBEsol single point of a capacitor in VASP, 2 runs (198 to 199 atoms): 1,332 to 1,499 s each on 32 vCPUs (AMD EPYC).", "r²SCAN+rVV10 single point of a capacitor with spin in VASP, 2 runs (198 to 199 atoms): 4,545 to 4,886 s each on 32 vCPUs (AMD EPYC).", "TASK single point of a capacitor in VASP (199 atoms): 3,344 s on 32 vCPUs (AMD EPYC).", "r²SCAN+rVV10 band edges and Berry phase of a crystal that repeats the film's middle in VASP (12 atoms): 83 s on 32 vCPUs (AMD EPYC)."]}